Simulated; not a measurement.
{"step": "AlH2I* → AlH2* + I*", "face": "Al₃Ti(110)", "method": "r²SCAN+rVV10 single points in two plane-wave PAW programs, our DFT code and VASP 6.6.1 (at 600 eV, mostly on its GW or hard potentials, with real-space projectors and from a rough start in RPBE), on a saddle and the minima on its two sides, as rev-vdW-DF2 made them from a learned potential's path. They share the slab of 84 atoms, the k-mesh and the smearing. Both values are without spin, so that they can be compared. rev-vdW-DF2 found no moment at the saddle, though r²SCAN may have a lower, magnetic state. The minima needn't be the lowest states of the reactants and products, and a star marks what is adsorbed. This tests the programs, and says nothing of the functional's own error.", "bonded": {"before": "Al to 3 Al and 1 Ti; H to 1 Al; I to 1 Al", "top": "Al to 3 Al and 1 Ti; H to 1 Al; I to 2 Al", "after": "Al to 3 Al and 1 Ti; H to 1 Al; I to 2 Al"}, "top_above_the_minimum_before_it_eV": {"our DFT code": 0.096, "VASP": 0.097, "difference": "0.001 eV, of values near zero"}, "top_above_the_minimum_after_it_eV": {"our DFT code": 0.051, "VASP": 0.053, "difference": "0.002 eV, of values near zero"}, "run_times": ["r²SCAN+rVV10 single point on a slab in our DFT code, with a search for lower electronic states, 3 runs (88 atoms): 95 to 119 s each on 16 vCPUs (AMD EPYC)."]}